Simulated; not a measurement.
{"formula": "Rb2Se3O7", "space_group": "P-1", "property": "band gap", "method": {"name": "HSE06, without phonons or spin–orbit coupling, but for the values that name the coupling", "program": "dft", "known_error": "In our tests on crystals other than halides to which it gave 4 to 6 eV, HSE06 missed 14 measured band gaps by 0.4 eV on average, nearly always too narrow, and 28 edges of absorption by as much, either way."}, "notes": ["HSE06's band edges were sought on its k-mesh, at points where the ground state's bands lie at or near their edges, and where its own levels pointed to a narrower gap. So a place that symmetry doesn't fix is usually taken from those bands, and is only rough.", "Coordinates of k are in the reciprocal axes of the conventional cell."], "structure": {"cell": {"a": 6.564, "b": 6.989, "c": 11.144, "alpha": 76.95, "beta": 74.26, "gamma": 72.25}, "sites": [["Rb", "2i", 0.0484, 0.3423, 0.3364], ["Rb", "2i", 0.3009, 0.385, 0.9356], ["Se", "2i", 0.1145, 0.8581, 0.2088], ["Se", "2i", 0.3761, 0.9409, 0.8189], ["Se", "2i", 0.4593, 0.2549, 0.5592], ["O", "2i", 0.05, 0.7066, 0.1385], ["O", "2i", 0.1331, 0.9043, 0.7942], ["O", "2i", 0.1997, 0.2906, 0.5574], ["O", "2i", 0.2959, 0.9628, 0.1028], ["O", "2i", 0.4566, 0.4003, 0.6585], ["O", "2i", 0.4808, 0.0108, 0.3412], ["O", "2i", 0.4884, 0.296, 0.1501]], "relaxed_in": "r²SCAN", "starting_structure": "a guess, made by putting other elements into another crystal's structure, and relaxing or resizing it with learned potentials"}, "values": {"band_gap_eV": 5.2, "gap_type": "indirect", "valence_top_at": "zone-boundary point k = (0, 0, 0.5)", "conduction_bottom_at": "near k = (−0.15, 0.49, 0.32)", "least_direct_gap_eV": 5.28, "least_direct_gap_at": "near k = (0.14, 0.48, −0.22)", "band_gap_with_spin_orbit_eV": 5.2}, "ground_state": {"method": "r²SCAN", "program": "dft", "energy_above_hull_meV_per_atom": 0, "band_gap_eV": 4.19, "magnetic_order": "none"}, "notes_on_the_results": {"notes": ["Spin–orbit coupling doesn't change the gap in r²SCAN on this structure, and so is taken not to change HSE06's."]}, "run_times": {"this_property": ["HSE06 single point with band energies (24 atoms, 18 k-points, bands at 9 k-points): 57 s on 16 vCPUs (Intel Xeon).", "r²SCAN+SOC single point with band energies (24 atoms, 24 k-points, with a search for the band edges over many further k-points): 36 s on 16 vCPUs (Intel Xeon).", "Together these used 25 vCPU-minutes.", "Of these, the runs added for a study of the band edges with spin–orbit coupling (methods run: r²SCAN+SOC) used 9.6 vCPU-minutes.", "A calculation may also rest on runs that weren't added for it."]}}